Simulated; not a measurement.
{"material": "P6₃/mmc Co(0001) on P-62m NaO(10-10)", "family": "metals on semiconductors and insulators", "design": {"substrate": "NaO", "film": "Co", "fit": 1}, "method": "One abrupt interface between two stoichiometric slabs in vacuum, at 0 K, with the film strained to the substrate. Indices are on the axes of each space group's standard setting. Each crystal was relaxed beforehand in r²SCAN+rVV10 in VASP. The learned potential PET-MAD ranked its faces and endings, and with D3 chose the arrangement, and but for magnetic metals and some other magnets set the film's thinning and inner displacements and each slab's far face, which DFT holds as they are. r²SCAN+rVV10 in our DFT code (PAW, 480 eV, dipole correction) relaxed up to 6 Å on each side of the interface, and the same atoms of each slab alone, for up to three pairs of endings. The values are those of the pair with the highest work of separation less the cost of its two cuts, which is the potential's less what the bare slabs gain in DFT. Band edges are those of the unstrained bulk crystals in HSE06, plus any spin–orbit shift from r²SCAN in VASP, lined up by the atoms' potentials in each slab's middle, and followed to the interface along any field there.", "check_against_measurements": {"summary": "The barriers were compared with published measurements on 249 pairs, whatever face was measured and with a pair's two barriers related by its measured gap, and were 0.45 eV off for electrons and 0.53 for holes (root mean square), with the largest misses on wide gaps. Their differences between two substrates under one metal beat predicting none, though for electrons only narrowly without the gaps of over 5 eV, but those between two metals on one substrate didn't: they were 0.44 eV off against 0.38, though 70% of those measured at 0.2 eV or more had the right sign. The works were compared with those of 62 pairs, mostly from liquid drops on ceramics or glass and then raised by 28% (the median by which the solid metals' calculated surface energies exceed their liquids' measured surface tensions), and were 0.76 J/m² too high on average, most of all on nitrides, SiC and diamond, and their differences were worse than predicting none (1.04 against 0.54 J/m²). The dipole is unchecked. Where two metals' barriers were calculated to differ by 0.65 eV or more, the measured difference was typically a third of that, so a ranking of metals is the calculation's, and may not hold in real contacts. The 25 electron barriers that were calculated at 0.6 eV or less, with 1.5 eV or more for holes, were 0.5 eV too low on average. About a fifth of the library was added after this comparison: most of its magnets, ordered alloys and semimetals, every crystal of over 24 atoms, and those with Pr, Nd or a noble gas. Eleven electron barriers with those metals, seven of them Cr's, were then 0.77 eV off, or 0.43 without Cr on BN, which was 2.2 eV too low. Three more were stopped unfinished.", "properties": {"electron barrier": {"bar": "missed, with an error in a change of substrate of 0.63 eV, against a bar of 0.40 and 1.31 for predicting no change", "least_change_taken_as_resolved": "0.65 eV"}, "hole barrier": {"bar": "missed, with an error in a change of substrate of 0.80 eV, against a bar of 0.40 and 1.71 for predicting no change", "least_change_taken_as_resolved": "0.8 eV"}}, "failed": {"a barrier's change between two metals on one substrate": "an error of 0.44 eV, against a bar of 0.40 and 0.38 for predicting no change", "work of separation": "an error in a change of 1.04 J/m², against a bar of 0.45 and 0.54 for predicting no change"}}, "known_limit": "Against measurements of liquid metals on crystals with a gap, this method's works of separation did worse than predicting no change. They are those of ideal, clean faces, and can be many times the measured ones, above all on diamond, SiC and nitrides.", "warnings": ["Nothing tests how far the two crystals would react in time, or whether this interface could be grown. Other faces, endings or oxygen contents can give very different values."], "caution": "Some of these results are doubtful; see the notes after them.", "substrate": {"formula": "NaO", "space_group": "P-62m", "lattice_lengths_A": [6.106, 6.106, 4.4], "face": "(10-10)", "cells_in_the_ending": 1, "outer_planes_before_relaxing": "NaO₂, Na at 0.3 Å, Na₂O₂ at 1.9 Å", "on_the_relaxed_bare_face": "each element's outermost atom lies at a depth of 0.0 Å for O and 0.0 Å for Na", "hse06_gap_eV": 3.98, "r2scan_rvv10_gap_without_spin_orbit_coupling_eV": 2.45, "spin_orbit_coupling_included": false, "bare_ionisation_energy_eV": 4.65, "bare_electron_affinity_eV": 0.67}, "film": {"formula": "Co", "space_group": "P6_3/mmc", "lattice_lengths_A": [2.466, 2.466, 4.003], "face": "(0001)", "cells_in_the_ending": 1, "outer_planes_before_relaxing": "Co, Co at 2.0 Å", "note": "The lattice lengths are the unstrained crystal's, and the bare levels the strained film's.", "bare_work_function_eV": 5.02}, "fit": "10 cells of Co(0001) on 2 of NaO(10-10), with [1-100] along [0001], in 53.7 Å² and 156 atoms; the film is strained by +3.0% and −1.0% in the plane and −1.1% along its normal", "values": {"electron_barrier_eV": 0.63, "hole_barrier_eV": 3.35, "work_of_separation_J_per_m2": 2.11, "shortest_distance_across_A": 1.96, "interface_dipole_eV": 3.72}, "standard_errors": {"electron_barrier_eV": 0.2, "hole_barrier_eV": 0.2, "interface_dipole_eV": 0.2}, "definitions": {"electron_barrier_eV": "The substrate's conduction edge less the Fermi level.", "hole_barrier_eV": "The Fermi level less the substrate's valence edge.", "work_of_separation_J_per_m2": "The energy to part the interface into two relaxed slabs, with the film still strained.", "shortest_distance_across_A": "The shortest distance between an atom of the substrate and one of the film.", "interface_dipole_eV": "How far joining raises the film's levels against the substrate's, from where a common vacuum level puts them.", "standard_errors": "Rough allowances for tied endings, a field in a slab, charge in r²SCAN's bands or a semimetal's gap on the k-mesh. They aren't statistical, and leave out the method's own error."}, "search": ["the learned potential PET-MAD, with D3's dispersion, relaxed 32 placings, and has a work of separation of 2.27 J/m² for this one", "NaO ends, before relaxing and in one cell of its face, in NaO₂, Na at 0.3 Å, Na₂O₂ at 1.9 Å", "Co ends, before relaxing and in one cell of its face, in Co, Co at 2.0 Å", "the potential has no spin, and was given Ni in place of Co", "in the search, ferromagnetic Co kept its bulk's structure throughout"], "other_endings": [], "bonding": "shortest distance across 1.96 Å (Co–O, the film's atom first); contacts within 1.17 times their covalent radii and 0.7 Å of both atoms' shortest: Co–O 14.9 per nm² at 1.96–2.23 Å, Co–Na 13.0 per nm² at 2.60–2.99 Å", "structure": {"cell_A": [[4.4, 0.0, 0.0], [0.0, 12.211, 0.0], [0.0, 0.0, 44.8]], "symbols": "Na O O Na Na Na O O Na O O Na Na O O Na Na Na O O Na O O Na Na O O Na Na Na O O Na O O Na Na O O Na Na Na O O Na O O Na Na O O Na Na Na O O Na O O Na Na O O Na Na Na O O Na O O Na Na O O Na Na Na O O Na O O Na Na O O Na Na Na O O Na O O Na Co Co Co Co Co Co Co Co Co Co Co Co Co Co Co Co Co Co Co Co Co Co Co Co Co Co Co Co Co Co Co Co Co Co Co Co Co Co Co Co Co Co Co Co Co Co Co Co Co Co Co Co Co Co Co Co Co Co Co Co", "substrate_atoms": 96, "positions_from_the_learned_potential_A": [[2.2, 4.46, 6.65], [3.64, 6.07, 6.87], [0.75, 6.07, 6.85], [4.4, 2.0, 6.9], [4.4, 4.88, 8.58], [2.2, 0.82, 8.5], [2.96, 3.07, 8.42], [1.44, 3.06, 8.42], [4.4, 2.13, 10.09], [3.63, 0.01, 10.31], [0.77, 0.01, 10.3], [2.2, 4.17, 10.45], [2.2, 1.12, 11.87], [3.63, 3.05, 12.04], [0.77, 3.05, 12.04], [0.0, 5.19, 12.22], [0.0, 1.83, 13.8], [2.2, 3.87, 13.8], [2.96, 6.11, 13.8], [1.44, 6.11, 13.8], [0.0, 5.19, 15.39], [3.63, 3.05, 15.57], [0.77, 3.05, 15.57], [2.2, 1.12, 15.74], [2.2, 4.17, 17.16], [3.63, 6.11, 17.33], [0.77, 6.11, 17.33], [0.0, 2.14, 17.5], [0.0, 4.89, 19.09], [2.2, 0.82, 19.09], [2.96, 3.05, 19.09], [1.44, 3.05, 19.09], [0.0, 2.14, 20.68], [3.63, 0.0, 20.85], [0.77, 0.0, 20.85], [2.2, 4.17, 21.02], [2.2, 1.12, 22.38], [3.63, 3.02, 22.68], [0.77, 3.02, 22.67], [4.4, 5.14, 22.72], [0.0, 1.8, 24.39], [2.19, 3.88, 24.43], [2.98, 12.18, 24.3], [1.45, 12.16, 24.3], [4.38, 5.18, 25.87], [3.66, 3.09, 26.32], [0.78, 2.95, 26.31], [2.2, 1.19, 26.0], [2.2, 10.57, 6.65], [3.64, 12.18, 6.87], [0.75, 12.17, 6.85], [4.4, 8.11, 6.9], [4.4, 10.98, 8.58], [2.2, 6.93, 8.5], [2.96, 9.17, 8.42], [1.44, 9.17, 8.42], [4.4, 8.24, 10.09], [3.63, 6.11, 10.31], [0.77, 6.12, 10.3], [2.2, 10.28, 10.45], [2.2, 7.22, 11.87], [3.63, 9.16, 12.04], [0.77, 9.16, 12.04], [0.0, 11.29, 12.22], [0.0, 7.94, 13.8], [2.2, 9.98, 13.8], [2.96, 12.21, 13.8], [1.44, 12.21, 13.8], [0.0, 11.29, 15.39], [3.63, 9.16, 15.57], [0.77, 9.16, 15.57], [2.2, 7.22, 15.74], [2.2, 10.28, 17.16], [3.63, 12.21, 17.33], [0.77, 12.21, 17.33], [0.0, 8.24, 17.5], [0.0, 10.99, 19.09], [2.2, 6.92, 19.09], [2.96, 9.16, 19.09], [1.44, 9.16, 19.09], [0.0, 8.24, 20.68], [3.63, 6.11, 20.85], [0.77, 6.11, 20.85], [2.2, 10.28, 21.02], [2.19, 7.19, 22.37], [3.63, 9.13, 22.74], [0.78, 9.14, 22.76], [0.01, 11.29, 22.73], [4.38, 7.78, 24.37], [2.23, 10.06, 24.35], [2.94, 6.05, 24.25], [1.43, 6.06, 24.28], [0.03, 11.17, 25.9], [2.56, 9.78, 26.92], [4.26, 7.27, 26.95], [2.2, 7.31, 25.99], [4.12, 2.44, 38.15], [3.39, 3.66, 36.17], [4.12, 2.44, 34.19], [3.39, 3.66, 32.21], [4.12, 2.44, 30.23], [3.39, 3.66, 28.25], [4.12, 4.88, 38.15], [3.39, 6.1, 36.17], [4.12, 4.88, 34.19], [3.39, 6.1, 32.21], [4.12, 4.88, 30.23], [3.39, 6.1, 28.25], [1.92, 3.66, 38.15], [1.19, 4.88, 36.17], [1.92, 3.66, 34.19], [1.19, 4.88, 32.21], [1.92, 3.66, 30.23], [1.19, 4.88, 28.25], [4.12, 7.33, 38.15], [3.39, 8.55, 36.17], [4.12, 7.33, 34.19], [3.39, 8.55, 32.21], [4.12, 7.33, 30.23], [3.39, 8.55, 28.25], [1.92, 6.1, 38.15], [1.19, 7.33, 36.17], [1.92, 6.1, 34.19], [1.19, 7.33, 32.21], [1.92, 6.1, 30.23], [1.19, 7.33, 28.25], [4.12, 9.77, 38.15], [3.39, 10.99, 36.17], [4.12, 9.77, 34.19], [3.39, 10.99, 32.21], [4.12, 9.77, 30.23], [3.39, 10.99, 28.25], [1.92, 8.55, 38.15], [1.19, 9.77, 36.17], [1.92, 8.55, 34.19], [1.19, 9.77, 32.21], [1.92, 8.55, 30.23], [1.19, 9.77, 28.25], [4.12, 12.21, 38.15], [3.39, 1.22, 36.17], [4.12, 12.21, 34.19], [3.39, 1.22, 32.21], [4.12, 12.21, 30.23], [3.39, 1.22, 28.25], [1.92, 10.99, 38.15], [1.19, 12.21, 36.17], [1.92, 10.99, 34.19], [1.19, 12.21, 32.21], [1.92, 10.99, 30.23], [1.19, 12.21, 28.25], [1.92, 1.22, 38.15], [1.19, 2.44, 36.17], [1.92, 1.22, 34.19], [1.19, 2.44, 32.21], [1.92, 1.22, 30.23], [1.19, 2.44, 28.25]], "relaxed_positions_A": [[2.2, 4.46, 6.65], [3.64, 6.07, 6.87], [0.75, 6.07, 6.85], [4.4, 2.0, 6.9], [4.4, 4.88, 8.58], [2.2, 0.82, 8.5], [2.96, 3.07, 8.42], [1.44, 3.06, 8.42], [4.4, 2.13, 10.09], [3.63, 0.01, 10.31], [0.77, 0.01, 10.3], [2.2, 4.17, 10.45], [2.2, 1.12, 11.87], [3.63, 3.05, 12.04], [0.77, 3.05, 12.04], [0.0, 5.19, 12.22], [0.0, 1.83, 13.8], [2.2, 3.87, 13.8], [2.96, 6.11, 13.8], [1.44, 6.11, 13.8], [0.0, 5.19, 15.39], [3.63, 3.05, 15.57], [0.77, 3.05, 15.57], [2.2, 1.12, 15.74], [2.2, 4.17, 17.16], [3.63, 6.11, 17.33], [0.77, 6.11, 17.33], [0.0, 2.14, 17.5], [0.0, 4.89, 19.09], [2.2, 0.82, 19.09], [2.96, 3.05, 19.09], [1.44, 3.05, 19.09], [0.0, 2.14, 20.68], [3.63, 0.0, 20.85], [0.77, 0.0, 20.85], [2.2, 4.17, 21.02], [2.2, 1.15, 22.41], [3.63, 3.03, 22.62], [0.77, 3.04, 22.62], [4.39, 5.16, 22.77], [0.01, 1.8, 24.37], [2.2, 3.89, 24.48], [2.98, 12.19, 24.26], [1.46, 12.17, 24.29], [4.43, 5.19, 25.93], [3.66, 3.08, 26.17], [0.78, 2.93, 26.19], [2.27, 1.14, 26.07], [2.2, 10.57, 6.65], [3.64, 12.18, 6.87], [0.75, 12.17, 6.85], [4.4, 8.11, 6.9], [4.4, 10.98, 8.58], [2.2, 6.93, 8.5], [2.96, 9.17, 8.42], [1.44, 9.17, 8.42], [4.4, 8.24, 10.09], [3.63, 6.11, 10.31], [0.77, 6.12, 10.3], [2.2, 10.28, 10.45], [2.2, 7.22, 11.87], [3.63, 9.16, 12.04], [0.77, 9.16, 12.04], [0.0, 11.29, 12.22], [0.0, 7.94, 13.8], [2.2, 9.98, 13.8], [2.96, 12.21, 13.8], [1.44, 12.21, 13.8], [0.0, 11.29, 15.39], [3.63, 9.16, 15.57], [0.77, 9.16, 15.57], [2.2, 7.22, 15.74], [2.2, 10.28, 17.16], [3.63, 12.21, 17.33], [0.77, 12.21, 17.33], [0.0, 8.24, 17.5], [0.0, 10.99, 19.09], [2.2, 6.92, 19.09], [2.96, 9.16, 19.09], [1.44, 9.16, 19.09], [0.0, 8.24, 20.68], [3.63, 6.11, 20.85], [0.77, 6.11, 20.85], [2.2, 10.28, 21.02], [2.19, 7.21, 22.42], [3.64, 9.13, 22.71], [0.76, 9.13, 22.74], [0.01, 11.29, 22.75], [4.35, 7.83, 24.53], [2.24, 10.05, 24.36], [2.93, 6.08, 24.27], [1.42, 6.09, 24.28], [0.06, 11.12, 25.92], [2.51, 9.72, 26.67], [4.27, 7.25, 26.93], [2.15, 7.3, 26.08], [4.12, 2.44, 38.25], [3.39, 3.66, 36.28], [4.12, 2.44, 34.3], [3.34, 3.67, 32.34], [4.18, 2.47, 30.27], [3.36, 3.63, 28.21], [4.12, 4.88, 38.25], [3.39, 6.1, 36.28], [4.12, 4.88, 34.3], [3.37, 6.1, 32.35], [4.12, 4.87, 30.3], [3.36, 6.09, 28.39], [1.92, 3.66, 38.25], [1.19, 4.88, 36.28], [1.92, 3.66, 34.3], [1.15, 4.88, 32.33], [1.99, 3.62, 30.28], [1.24, 4.85, 28.5], [4.12, 7.32, 38.25], [3.39, 8.55, 36.28], [4.12, 7.32, 34.3], [3.34, 8.55, 32.34], [4.12, 7.36, 30.33], [3.42, 8.61, 28.18], [1.92, 6.1, 38.25], [1.19, 7.32, 36.28], [1.92, 6.1, 34.3], [1.16, 7.33, 32.33], [1.95, 6.11, 30.36], [1.1, 7.27, 28.46], [4.12, 9.77, 38.25], [3.39, 10.99, 36.28], [4.12, 9.77, 34.3], [3.34, 10.98, 32.35], [4.19, 9.77, 30.22], [3.31, 11.0, 28.3], [1.92, 8.55, 38.25], [1.19, 9.77, 36.28], [1.92, 8.55, 34.3], [1.13, 9.76, 32.32], [1.98, 8.55, 30.22], [1.27, 9.8, 28.25], [4.12, 12.21, 38.25], [3.39, 1.22, 36.28], [4.12, 12.21, 34.3], [3.35, 1.23, 32.34], [4.11, 12.18, 30.39], [3.31, 1.17, 28.54], [1.92, 10.99, 38.25], [1.19, 12.21, 36.28], [1.92, 10.99, 34.3], [1.16, 12.2, 32.35], [1.96, 10.97, 30.31], [1.07, 12.25, 28.5], [1.92, 1.22, 38.25], [1.19, 2.44, 36.28], [1.92, 1.22, 34.3], [1.14, 2.45, 32.36], [1.91, 1.23, 30.37], [1.12, 2.44, 28.23]], "largest_force_eV_per_A": 0.079}, "notes_on_the_results": {"warnings": ["Alone, the slab of NaO has states deep in its gap, as a face that isn't fully reconstructed does. Its bare levels, the dipole and the work may therefore be far from a real surface's, and so may the line-up where the crystals hardly bond.", "The Fermi level has reached r²SCAN's own conduction band, whose carriers hold it back, so the barriers are less sure. The edges are read just behind the relaxed atoms.", "The joined cell has rearranged, moving an atom of O in NaO by 2.3 Å, and another search could end elsewhere.", "The crystals have begun to react or mix, and the values include that. These atoms have lost at least half of their shortest bonds to their own crystal, and are bonded to the other: 2 O of NaO (from O to Co).", "Alone, the slab of NaO has rearranged, moving an atom of Na by 1.6 Å. Its bare levels are that slab's, and the work is measured against it."]}, "run_times": ["structure search with the learned potential PET-MAD and D3 (156 atoms): 453 s on 16 vCPUs (AMD EPYC).", "r²SCAN+rVV10 potentials and edges of a bulk crystal in our DFT code (12 atoms): 7 s on 16 vCPUs (AMD EPYC).", "HSE06 band edges of a bulk crystal in our DFT code (12 atoms): 8 s on 16 vCPUs (AMD EPYC).", "r²SCAN+rVV10 relaxation of a slab in our DFT code, 3 runs (60 to 156 atoms): 49 to 3,260 s each on 16 vCPUs (AMD EPYC, Intel Xeon).", "r²SCAN+rVV10 single point of a slab in our DFT code (156 atoms): 1,705 s on 60 vCPUs (Intel Xeon).", "r²SCAN+rVV10 single point of a slab in our DFT code, 2 runs (60 to 96 atoms): 93 to 330 s each on 16 vCPUs (AMD EPYC)."]}